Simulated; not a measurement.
{"property": "binding of a point defect to a dislocation", "host": "Ru", "host_structure": "hcp", "dislocation": "prismatic ⟨a⟩ edge dislocation", "burgers_vector": "1/3⟨11-20⟩, 2.69 Å long", "line": "[0001]", "glide_plane": "{1-100}", "defect": "Co in place of Ru", "series": ["Substitutes for Ru, and its vacancy, at the prismatic ⟨a⟩ edge dislocation in Ru, by defect", "Co in place of Ru at the dislocations of Ru, by dislocation", "Substitutional Co at the prismatic ⟨a⟩ edge dislocation in hcp elements, by host"], "definition": "The defect's energy in the perfect crystal less that at its best place found at the core, each over the same cell without it, so that a positive value means attraction. The defect is defined by the atoms added and removed, and may take any shape.", "cell": "A periodic cell of 648 atoms, 8.5 Å long along the line, has two straight dislocations of opposite sign. Each lies 21 Å from the nearest other, and the cell was strained to cancel its mean normal stresses across the line, which leaves shear stresses of up to 0.3 GPa. Like dislocations repeat every 37 Å on a glide plane, which makes a split or spread core narrower than a lone one. One dislocation takes the defect.", "method": "Plane-wave PAW DFT in our DFT code, at 0 K, with no vibrations or spin–orbit coupling. Every run has a cutoff of 330 eV (the middle of its fade, and below the program's default for many elements), with our DFT code's larger frozen core for Ru, and Gaussian smearing of 0.25 eV. PBEsol relaxed the structures, at its own lattice. The values in r²SCAN and RPBE are single points on those, scaled to each one's own volume. Each supercell's energy follows our DFT code's search for lower electronic states, magnetic ones included. The reference is a perfect supercell of 256 atoms with the same length along the line. Forces are under 0.02 eV/Å, with the atoms over 11 Å across the line from the defect held, on a 1×1×2 k-mesh that is shifted by a quarter step. Half-shifted meshes of 2×2×7 and 3×3×7 in the two cells, run from the same moments with no new search, change PBEsol's binding by +0.03 eV, which is added to each method's value. They also decide between places within 0.08 eV.", "search": "At the core the learned potential PET-OMat made 47 relaxations, from unlike sites and from random leaps. DFT relaxed 6 structures: the lowest of those and some sites picked for their strain or bonding. The perfect crystal was searched likewise, with 1 in DFT.", "known_errors": "This kind of calculation narrowly missed its check against measurements. r²SCAN gave 9 of 13 bindings within a factor of 1.5 (median error 18%), while H in Al, N in Fe, O in Ta and Ag in Al were 36 to 70% too weak. Differences between like cases had 13 of 16 signs right, but a median error of 53%, where 50% was allowed. That covers only the hosts Al, Fe, Ni, Cu, Ag, Ta and W. In a test with embedded-atom potentials, this cell bound a vacancy 27% more strongly in Mg and 57% more strongly in Zr than a cell over twice as wide. In 5 DFT repeats, a line at least half as long again changed the binding by 0.015 eV (3%) on average. In 11 random cases, a search twice as wide and from another seed changed none by over 0.03 eV (3%). On nine bindings in Al, Cu, Mo and W, eight of them in smaller cells, r²SCAN in VASP differed by 0.012 eV (2%) on average, and by at most 0.035 eV (9%). On 27 in Al, Nb and Ta it differed by 0.029 eV (4%) on average, and most for Fe, whose moments differed too: by 0.12 eV (14%) in Ta, and by 0.23 eV in Nb, where our DFT code found no binding. In 58 tests of r²SCAN, PBEsol and RPBE on small cells, these settings gave forces within 0.5% of those at 600 eV with the default cores.", "binding_energy_eV": {"PBEsol": 0.6, "r²SCAN": 0.6, "RPBE": 0.52}, "agreement": "All find attraction. They span 0.08 eV, or 14% of their mean size.", "by_place": {"about": "PBEsol's binding at each unlike place that it relaxed, on the relaxations' mesh, plus the finer meshes' change of the best place's binding. So the other rows can be 0.1 eV off.", "columns": ["x from the core's middle (Å)", "y", "the clean site's volume (% over the crystal's)", "nearest atoms", "binding (eV)"], "rows": [[1.7, -1.3, -3.3, "11 Ru at 2.47–2.60 Å", 0.6], [0.4, -0.6, 3.6, "9 Ru at 2.36–2.60 Å", 0.54], [0.5, -3.6, -5.0, "12 Ru at 2.54–2.63 Å", 0.44], [0.7, 2.1, 11.1, "10 Ru at 2.42–2.98 Å", 0.11], [16.1, 0.2, 0.0, "12 Ru at 2.61–2.67 Å", 0.01, "between the dislocations"], [-1.1, 1.2, 21.2, "12 Ru at 2.54–3.08 Å", -0.14]]}, "structures_in_PBEsol": {"about": "Of the main states. Atoms are given in Å from the guest, with z along the line, and at the core y normal to {1-100}. The crystal's nearest neighbours are 2.66 Å apart. A Löwdin charge depends on its basis, and suits only a comparison of the two places.", "clean_core": {"atoms_unlike_the_crystal's_by_common_neighbour_analysis_in_4.25_ang_of_line": {"bcc": 1, "other": 9}}, "at_the_core": {"ang_from_the_core's_middle": 2.2, "side": "the extra half-plane's (compressed)", "clean_site's_Voronoi_volume_percent_over_the_crystal's": -3.3, "nearest_atoms": "11 Ru at 2.47–2.60 Å", "ang_off_its_site": 0.05, "host_atoms_that_moved_over_0.3_bonds": 0, "Lowdin_charge_e": 0.37, "moment_added_to_the_cell_muB": 0.0, "atoms": ["Co 0.00 0.00 0.00", "Ru -2.47 -0.01 0.00", "Ru 2.48 0.23 0.00", "Ru 0.60 2.46 0.00", "Ru 1.33 -2.18 0.00", "Ru 0.02 -1.45 -2.11", "Ru 0.02 -1.45 2.12", "Ru -1.27 0.95 -2.05", "Ru 1.18 0.91 2.12", "Ru -1.27 0.95 2.05", "Ru 1.18 0.91 -2.12", "Ru -1.22 -2.29 0.00", "Ru 2.59 -1.30 -2.13", "Ru 2.59 -1.30 2.13", "Ru -2.51 -1.52 -2.13", "Ru -2.51 -1.52 2.13", "Ru -2.84 2.53 0.00"]}, "in_the_perfect_crystal": {"nearest_atoms": "12 Ru at 2.61–2.67 Å", "ang_off_its_site": 0.0, "host_atoms_that_moved_over_0.3_bonds": 0, "Lowdin_charge_e": 0.36, "moment_added_to_the_cell_muB": 0.0, "atoms": ["Co 0.00 0.00 0.00", "Ru -1.32 -0.76 -2.11", "Ru -1.32 -0.76 2.11", "Ru 0.00 1.53 2.11", "Ru 1.33 -0.76 2.11", "Ru 1.33 -0.76 -2.11", "Ru 0.00 1.53 -2.11", "Ru 1.33 -2.31 0.00", "Ru -1.34 2.31 0.00", "Ru 1.33 2.31 0.00", "Ru 2.67 0.00 0.00", "Ru -1.34 -2.31 0.00", "Ru -2.67 0.00 0.00", "Ru -2.69 1.55 -2.13", "Ru 0.00 -3.10 -2.13", "Ru 0.00 -3.10 2.13", "Ru -2.69 1.56 2.13", "Ru 2.69 1.55 2.13", "Ru 2.69 1.55 -2.13"]}}, "run_times": ["PBEsol relaxation of the host alone in the dipole's cell, with a search for lower electronic states, in our DFT code (648 atoms): 195 s on one H200.", "a search of a defect's sites and shapes, with the learned potential PET-OMat, 2 runs (256 to 648 atoms): 37 to 73 s each on 16 vCPUs (Intel Xeon).", "PBEsol relaxation of the defect in the dipole's cell, with a search for lower electronic states, in our DFT code, 6 runs (648 atoms): 128 to 298 s each on one H200.", "PBEsol single point of the host alone in the dipole's cell, on a finer mesh, in our DFT code (648 atoms): 81 s on one H200.", "PBEsol single point of the defect in the dipole's cell, on a finer mesh, in our DFT code (648 atoms): 94 s on one H100.", "PBEsol single point of the defect in the dipole's cell, on a finer mesh, in our DFT code (648 atoms): 241 s on one H200.", "r²SCAN single point of the defect in the dipole's cell, with a search for lower electronic states, in our DFT code (648 atoms): 145 s on one H200.", "r²SCAN single point of the host alone in the dipole's cell, with a search for lower electronic states, in our DFT code (648 atoms): 259 s on one H200.", "RPBE single point of the defect in the dipole's cell, with a search for lower electronic states, in our DFT code (648 atoms): 184 s on one H200.", "RPBE single point of the host alone in the dipole's cell, with a search for lower electronic states, in our DFT code (648 atoms): 136 s on one H200.", "PBEsol relaxation of the host alone in the perfect supercell, with a search for lower electronic states, in our DFT code (256 atoms): 602 s on 16 vCPUs (AMD EPYC).", "PBEsol relaxation of the defect in the perfect supercell, with a search for lower electronic states, in our DFT code (256 atoms): 497 s on 16 vCPUs (AMD EPYC).", "PBEsol single point of the host alone in the perfect supercell, on a finer mesh, in our DFT code (256 atoms): 25 s on one H200.", "PBEsol single point of the defect in the perfect supercell, on a finer mesh, in our DFT code (256 atoms): 29 s on one H200.", "r²SCAN single point of the defect in the perfect supercell, with a search for lower electronic states, in our DFT code (256 atoms): 532 s on 16 vCPUs (AMD EPYC).", "r²SCAN single point of the host alone in the perfect supercell, with a search for lower electronic states, in our DFT code (256 atoms): 907 s on 16 vCPUs (AMD EPYC).", "RPBE single point of the defect in the perfect supercell, with a search for lower electronic states, in our DFT code (256 atoms): 865 s on 16 vCPUs (AMD EPYC).", "RPBE single point of the host alone in the perfect supercell, with a search for lower electronic states, in our DFT code (256 atoms): 582 s on 16 vCPUs (AMD EPYC)."]}